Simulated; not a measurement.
{"material": "perovskite CaTiO₃ with 1 Sn for Ti in 8 formula units, stress-free", "wanted": "its energy against competing phases", "series": ["perovskite ATiO₃ with 1 Sn for Ti in 8 formula units, stress-free: A changes", "perovskite CaTiO₃ with 1 M for Ti in 8 formula units, stress-free: M changes", "perovskite CaTiO₃ with n times 1 Sn for Ti, with its cations in a quasi-random order, stress-free: the share changes"], "method": "Plane-wave PAW DFT in VASP 6.6.1 (a patched build, r10), at 0 K and without spin, in a neutral periodic cell, Ca₈Ti₇SnO₂₄. It has a cutoff of 600 eV, mostly the GW potentials, a correction for Pulay stress, and 8 k-points, moved a quarter of a step off Γ. The learned potential PET-MAD searched for distortions from 34 shaken starts, and PBEsol relaxed its lowest minimum. Each functional relaxed the atoms and the lattice itself, and went on downhill wherever a vibration at Γ was unstable, alone or with a strain, whose stiffness was taken from the learned potential. So only distortions with this cell's period were tried. Each other phase has its own search and relaxations, in a cell and on a k-mesh of its own. HSE06's energies are for the r²SCAN+rVV10 structures, as PBEsol's on a fine k-mesh plus the hybrid's change from it on a coarse one.", "definitions": "A formula unit is that of the undoped host, CaTiO₃, with its share of any added or missing atoms. Energies have no zero-point or thermal part, and no surfaces. A cell's framework is the bonds of the cations on Ti's sites, up to 1.3 times each one's mean length. The cell counts as its phase while it keeps most of the ideal framework's bonds, gains few others, and keeps roughly its shape, so it may be tilted, distorted, or rebuilt around a dopant. Coordinations are Hoppe's effective ones. Other compounds of these elements, which weren't tried, may lie lower.", "known_errors": ["These energies have no check against measurements for such oxides.", "In four cases, finer k-meshes moved these energies by up to 1.5 meV per formula unit (6% of that difference), and HSE06's by up to 4 meV (1% of that one).", "A doped cell is one arrangement, and not an average over them. So the arrangement, and the cell's shape, can decide the sign of a change, and of a trend with the share.", "The learned potential slightly favours polar forms. Of the first 135 cells that were searched again from another seed, two ended lower, by 1 and 4 meV per formula unit. "], "a_formula_unit_could_split_into": {"perovskite CaTiO₃": 0.875, "perovskite CaSnO₃": 0.125}, "its energy over the compounds into which it could split, in meV per formula unit": {"r²SCAN+rVV10": 22.8, "PBEsol": 23.5, "LDA": 24.7, "HSE06": 20.8, "methods_agree_on_the_sign": "yes"}, "each_phase_in_r²SCAN+rVV10": {"perovskite": {"space_group": "P1", "a_b_c_A": [3.831, 3.819, 3.834], "volume_per_formula_unit_A3": 56.07, "mean_bond_A_and_coordination": {"Ca": [2.457, 7.5], "Ti": [1.955, 5.9], "Sn": [2.034, 6.0]}, "framework's_bonds": {"ideal": 48, "lost": 0, "new": 0}, "largest_shift_from_an_ideal_site_A": 0.53, "HSE06_gap_eV": 4.1}, "perovskite CaTiO₃": {"space_group": "Pnma", "a_b_c_A": [3.813, 3.813, 3.802], "volume_per_formula_unit_A3": 55.25, "mean_bond_A_and_coordination": {"Ca": [2.462, 7.7], "Ti": [1.953, 6.0]}, "framework's_bonds": {"ideal": 24, "lost": 0, "new": 0}, "largest_shift_from_an_ideal_site_A": 0.44, "HSE06_gap_eV": 3.97}, "perovskite CaSnO₃": {"space_group": "Pnma", "a_b_c_A": [3.949, 3.949, 3.936], "volume_per_formula_unit_A3": 61.37, "mean_bond_A_and_coordination": {"Ca": [2.429, 6.5], "Sn": [2.062, 6.0]}, "framework's_bonds": {"ideal": 24, "lost": 0, "new": 0}, "largest_shift_from_an_ideal_site_A": 0.62, "HSE06_gap_eV": 4.28}}, "run_times": ["a search with the learned potential PET-MAD, 3 runs (20 to 40 atoms): 67 to 182 s each on 16 vCPUs (AMD EPYC, Intel Xeon).", "PBEsol relaxation in VASP, 2 runs (40 atoms): 332 to 339 s each on 32 vCPUs (AMD EPYC).", "PBEsol forces on displaced atoms in VASP, 13 runs (40 atoms): 1,336 to 2,272 s each on 32 vCPUs (AMD EPYC, Intel Xeon).", "r²SCAN+rVV10 relaxation in VASP (40 atoms): 826 s on 32 vCPUs (AMD EPYC).", "PBEsol permittivity and Born charges by perturbation theory in VASP, 2 runs (40 atoms): 2,222 to 2,636 s each on 32 vCPUs (AMD EPYC).", "r²SCAN+rVV10 forces on displaced atoms in VASP, 9 runs (40 atoms): 632 to 1,375 s each on 32 vCPUs (AMD EPYC).", "r²SCAN+rVV10 relaxation under constant forces in VASP, 8 runs (40 atoms): 1,223 to 1,970 s each on 32 vCPUs (AMD EPYC).", "r²SCAN+rVV10 levels on a fine mesh in VASP (40 atoms): 1,072 s on 32 vCPUs (Intel Xeon).", "PBEsol relaxation under constant forces in VASP, 2 runs (40 atoms): 930 to 1,027 s each on 32 vCPUs (AMD EPYC).", "PBEsol levels on a fine mesh in VASP, 2 runs (40 atoms): 617 to 818 s each on 32 vCPUs (AMD EPYC, Intel Xeon).", "LDA relaxation in VASP (40 atoms): 680 s on 32 vCPUs (Intel Xeon).", "LDA forces on displaced atoms in VASP, 5 runs (40 atoms): 431 to 1,360 s each on 32 vCPUs (AMD EPYC, Intel Xeon).", "LDA permittivity and Born charges by perturbation theory in VASP (40 atoms): 1,533 s on 32 vCPUs (AMD EPYC).", "LDA relaxation under constant forces in VASP, 2 runs (40 atoms): 834 to 1,043 s each on 32 vCPUs (AMD EPYC).", "LDA levels on a fine mesh in VASP (40 atoms): 524 s on 32 vCPUs (AMD EPYC).", "HSE06 single point in VASP, 3 runs (20 to 40 atoms): 344 to 971 s each on 32 vCPUs (AMD EPYC, Intel Xeon).", "dielectric-dependent hybrid single point in VASP (40 atoms): 930 s on 32 vCPUs (AMD EPYC).", "PBEsol relaxation in VASP, 4 runs (20 atoms): 103 to 178 s each on 16 vCPUs (AMD EPYC, Intel Xeon).", "PBEsol forces on displaced atoms in VASP, 4 runs (20 atoms): 582 to 704 s each on 16 vCPUs (AMD EPYC, Intel Xeon).", "r²SCAN+rVV10 relaxation in VASP, 2 runs (20 atoms): 630 to 691 s each on 16 vCPUs (AMD EPYC).", "PBEsol permittivity and Born charges by perturbation theory in VASP, 2 runs (20 atoms): 832 to 872 s each on 16 vCPUs (AMD EPYC).", "r²SCAN+rVV10 forces on displaced atoms in VASP, 5 runs (20 atoms): 498 to 1,066 s each on 16 vCPUs (AMD EPYC, Intel Xeon).", "LDA relaxation in VASP, 2 runs (20 atoms): 141 to 183 s each on 16 vCPUs (AMD EPYC, Intel Xeon).", "LDA forces on displaced atoms in VASP, 3 runs (20 atoms): 151 to 623 s each on 16 vCPUs (AMD EPYC).", "PBEsol levels on a fine mesh in VASP, 2 runs (20 atoms): 107 to 136 s each on 16 vCPUs (Intel Xeon)."]}